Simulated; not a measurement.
{"series": "Adsorption of the methylaluminium chlorides on amorphous SiO₂ with 4.1 F per nm², beyond DFT", "what_changes": "the number of Cl", "about": "These values are gathered from the members' own records, and the series may have further members that aren't given here. A pair of members is compared in the methods that have both. The methods disagree on it if two put it in opposite orders, each by more than any stated margin, and it's otherwise too close to tell if one is within that margin. Signs are counted likewise. A percentage is null where the mean size is within the margin. Agreement between methods doesn't show that they're right.", "quantities": [{"quantity": "adsorption energy, in eV", "methods_and_checks": ["Plane-wave PAW DFT, with one adsorbate in a periodic slab's cell. A learned potential proposed the poses, r²SCAN+rVV10 relaxed the best, and the other functionals took its lowest structure, which they relaxed again on metals and left as it was elsewhere, so another form may be lower in them. Each value is for the lowest structure found in which the adsorbate stays whole, counted from the clean slab and the free adsorbate, and is negative for binding. A member that reacted in every start, or in effect in its lowest structure, is missing. Reactions weren't searched for and no barrier was calculated, so a member with no remark on a lower product may be only metastable too. Members can also differ in their cell, as each one's coverage shows, and unlike surfaces in their slab's thickness and in how fully they're ended. The methods beyond DFT are single points on r²SCAN+rVV10's structures. The RPA takes the whole slab and PBEsol's orbitals, and rSE adds renormalised single excitations. A CCSD(T)-corrected value is RPA+rSE's on the slab, or failing that r²SCAN+rVV10's, plus CCSD(T)'s difference from it on a capped cluster."], "members": [{"member": "AlMe3", "note": "0.7 per nm²; Al partly bonded to the surface's F at 2.26 Å, reaching below the outermost atoms; counted from a metastable form of the clean slab; counted from the monomer, though its vapour can be largely dimers; the search also met a lower product of a reaction, at -2.20 eV in r²SCAN+rVV10; in r²SCAN+rVV10 its class is unchecked against measurements; in CCSD(T) its class is unchecked against measurements", "CCSD(T)-corrected": -0.49, "RPA+rSE": -0.52, "RPA": -0.39, "r²SCAN+rVV10": -0.59, "rev-vdW-DF2": -0.47, "RPBE-D3": -0.43, "HSE06-D3": -0.63, "ωB97M-V": -0.61}, {"member": "AlMe2Cl", "note": "0.7 per nm²; Al bonded to the surface's F at 2.13 Å, reaching below the outermost atoms; counted from a metastable form of the clean slab; counted from the monomer, though its vapour can be largely dimers; the search also met a lower product of a reaction, at -2.08 eV in r²SCAN+rVV10; in r²SCAN+rVV10 its class is unchecked against measurements; in CCSD(T) its class is unchecked against measurements", "CCSD(T)-corrected": -0.6, "RPA+rSE": -0.62, "RPA": -0.49, "r²SCAN+rVV10": -0.71, "rev-vdW-DF2": -0.55, "RPBE-D3": -0.48, "HSE06-D3": -0.73, "ωB97M-V": -0.73}, {"member": "AlCl3", "note": "0.7 per nm²; Al bonded to the surface's O at 1.97 Å; counted from a metastable form of the clean slab; counted from the monomer, though its vapour can be largely dimers; in r²SCAN+rVV10 its class is unchecked against measurements; in CCSD(T) its class is unchecked against measurements", "CCSD(T)-corrected": -0.81, "RPA+rSE": -0.82, "RPA": -0.7, "r²SCAN+rVV10": -0.89, "rev-vdW-DF2": -0.7, "RPBE-D3": -0.64, "HSE06-D3": -0.91, "ωB97M-V": -0.89}], "agreement": {"margin": 0.05, "all methods": {"on_each_member's_sign": {"agree": 3, "disagree": 0}, "on_each_pair's_order": {"agree": 2, "disagree": 0, "too_close_to_tell": 1}}, "RPA+rSE against CCSD(T)-corrected": {"on_each_member's_sign": {"agree": 3, "disagree": 0}, "on_each_pair's_order": {"agree": 3, "disagree": 0}, "mean_difference": -0.02, "mean_absolute_difference_as_percent_of_the_mean_size": 3.2, "mean_absolute_difference_in_changes_between_members_as_percent_of_their_mean_size": 6.3}, "RPA against CCSD(T)-corrected": {"on_each_member's_sign": {"agree": 3, "disagree": 0}, "on_each_pair's_order": {"agree": 3, "disagree": 0}, "mean_difference": 0.107, "mean_absolute_difference_as_percent_of_the_mean_size": 16.8, "mean_absolute_difference_in_changes_between_members_as_percent_of_their_mean_size": 3.1}, "r²SCAN+rVV10 against CCSD(T)-corrected": {"on_each_member's_sign": {"agree": 3, "disagree": 0}, "on_each_pair's_order": {"agree": 3, "disagree": 0}, "mean_difference": -0.0967, "mean_absolute_difference_as_percent_of_the_mean_size": 15.3, "mean_absolute_difference_in_changes_between_members_as_percent_of_their_mean_size": 9.4}, "rev-vdW-DF2 against CCSD(T)-corrected": {"on_each_member's_sign": {"agree": 3, "disagree": 0}, "on_each_pair's_order": {"agree": 3, "disagree": 0}, "mean_difference": 0.06, "mean_absolute_difference_as_percent_of_the_mean_size": 9.5, "mean_absolute_difference_in_changes_between_members_as_percent_of_their_mean_size": 28.1}, "RPBE-D3 against CCSD(T)-corrected": {"on_each_member's_sign": {"agree": 3, "disagree": 0}, "on_each_pair's_order": {"agree": 2, "disagree": 0, "too_close_to_tell": 1}, "mean_difference": 0.117, "mean_absolute_difference_as_percent_of_the_mean_size": 18.4, "mean_absolute_difference_in_changes_between_members_as_percent_of_their_mean_size": 34.4}, "HSE06-D3 against CCSD(T)-corrected": {"on_each_member's_sign": {"agree": 3, "disagree": 0}, "on_each_pair's_order": {"agree": 3, "disagree": 0}, "mean_difference": -0.123, "mean_absolute_difference_as_percent_of_the_mean_size": 19.5, "mean_absolute_difference_in_changes_between_members_as_percent_of_their_mean_size": 12.5}, "ωB97M-V against CCSD(T)-corrected": {"on_each_member's_sign": {"agree": 3, "disagree": 0}, "on_each_pair's_order": {"agree": 3, "disagree": 0}, "mean_difference": -0.11, "mean_absolute_difference_as_percent_of_the_mean_size": 17.4, "mean_absolute_difference_in_changes_between_members_as_percent_of_their_mean_size": 15.6}}}]}